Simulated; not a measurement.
{"series": "Selective deposition: CoCp(CO)₂ [dicarbonyl(cyclopentadienyl)cobalt] on a layer of SiMe₂(NMe₂)₂ [bis(dimethylamino)dimethylsilane] on each surface", "what_changes": "the surface", "about": "These values are gathered from the members' own records, and the series may have further members that aren't given here. A pair of members is compared in the methods that have both. The methods disagree on it if two put it in opposite orders, each by more than any stated margin, and it's otherwise too close to tell if one is within that margin. Signs are counted likewise. A percentage is null where the mean size is within the margin. Agreement between methods doesn't show that they're right.", "quantities": [{"quantity": "the whole precursor's adsorption energy on the full layer, in eV", "methods_and_checks": ["Plane-wave PAW DFT on slabs in the DFT code. Learned potentials proposed the structures, r²SCAN+rVV10 converged them, and any other method is a single point on those. Energies have no zero-point terms. Each member has the fastest of its searched reactions, by transition-state theory at 250 °C and 10 Pa, so the sort can change along the series. A product can fall back until its by-product leaves, or until a further step uses it up, which is assumed to take a second. An H atom that splits off an arriving molecule on a metal is assumed not to return. The layer is one packing in a small periodic cell, on an ideal slab, and a missing molecule repeats in every cell. A real layer has a range of gaps, and boundaries and dirt, and can spread aside to make room. A co-reactant can also change it, as by hydrolysing a silane's remaining ligands. So these numbers don't say whether a real film grows. No barrier in a layer has been checked against a measurement. Forty cases on layers were searched again, from another seed and with twice the effort. In r²SCAN+rVV10, 76 bound states moved by 0.06 eV on average (5% of the binding), and three were lower by 0.2 to 0.9 eV. 126 reactions' tops moved by 0.15 eV (13% of their mean distance from the gas's level): 12 were lower by 0.2 to 1.3 eV, and 14 higher by 0.2 to 1.0. So the fastest rate at 250 °C moved over a hundredfold on 17 of 75 faces. Both searches share their potentials and their rules for sites, and can miss the same path. These are calculated steps on ideal slabs, and no forecast of whether or where a film grows, even where the methods agree. A rule that we built on such steps called 22 of 50 published cases of selective deposition rightly (44%), where always saying “no selectivity” gets 25."], "members": [{"member": "amorphous SiO₂ with 4.1 OH per nm²", "r²SCAN+rVV10": -0.66, "rev-vdW-DF2": -0.6, "optB88-vdW": -0.85, "HSE06-D3(BJ)": -0.66}, {"member": "bare Ru(0001)", "note": "It binds more strongly beyond a barrier to its entry.", "r²SCAN+rVV10": -0.53, "rev-vdW-DF2": -0.45, "optB88-vdW": -0.66}, {"member": "methylated amorphous SiO₂ (a model of SiOCH), with 2.8 Si–CH₃ and 1.4 OH per nm²", "r²SCAN+rVV10": -0.56, "rev-vdW-DF2": -0.5, "optB88-vdW": -0.74, "HSE06-D3(BJ)": -0.61}], "agreement": {"margin": 0.1, "all methods": {"on_each_member's_sign": {"agree": 3, "disagree": 0}, "on_each_pair's_order": {"agree": 1, "disagree": 0, "too_close_to_tell": 2}}, "rev-vdW-DF2 against r²SCAN+rVV10": {"on_each_member's_sign": {"agree": 3, "disagree": 0}, "on_each_pair's_order": {"agree": 1, "disagree": 0, "too_close_to_tell": 2}, "mean_difference": 0.0667, "mean_absolute_difference_as_percent_of_the_mean_size": 11.4, "mean_absolute_difference_in_changes_between_members_as_percent_of_their_mean_size": null}, "optB88-vdW against r²SCAN+rVV10": {"on_each_member's_sign": {"agree": 3, "disagree": 0}, "on_each_pair's_order": {"agree": 1, "disagree": 0, "too_close_to_tell": 2}, "mean_difference": -0.167, "mean_absolute_difference_as_percent_of_the_mean_size": 28.6, "mean_absolute_difference_in_changes_between_members_as_percent_of_their_mean_size": null}, "HSE06-D3(BJ) against r²SCAN+rVV10": {"on_each_member's_sign": {"agree": 2, "disagree": 0}, "on_each_pair's_order": {"agree": 0, "disagree": 0, "too_close_to_tell": 1}, "mean_difference": -0.025, "mean_absolute_difference_as_percent_of_the_mean_size": 4.1, "mean_absolute_difference_in_changes_between_members_as_percent_of_their_mean_size": null}}}, {"quantity": "the energy of the fastest reaction's top on the full layer, from the reactants, in eV", "methods_and_checks": ["Plane-wave PAW DFT on slabs in the DFT code. Learned potentials proposed the structures, r²SCAN+rVV10 converged them, and any other method is a single point on those. Energies have no zero-point terms. Each member has the fastest of its searched reactions, by transition-state theory at 250 °C and 10 Pa, so the sort can change along the series. A product can fall back until its by-product leaves, or until a further step uses it up, which is assumed to take a second. An H atom that splits off an arriving molecule on a metal is assumed not to return. The layer is one packing in a small periodic cell, on an ideal slab, and a missing molecule repeats in every cell. A real layer has a range of gaps, and boundaries and dirt, and can spread aside to make room. A co-reactant can also change it, as by hydrolysing a silane's remaining ligands. So these numbers don't say whether a real film grows. No barrier in a layer has been checked against a measurement. Forty cases on layers were searched again, from another seed and with twice the effort. In r²SCAN+rVV10, 76 bound states moved by 0.06 eV on average (5% of the binding), and three were lower by 0.2 to 0.9 eV. 126 reactions' tops moved by 0.15 eV (13% of their mean distance from the gas's level): 12 were lower by 0.2 to 1.3 eV, and 14 higher by 0.2 to 1.0. So the fastest rate at 250 °C moved over a hundredfold on 17 of 75 faces. Both searches share their potentials and their rules for sites, and can miss the same path. These are calculated steps on ideal slabs, and no forecast of whether or where a film grows, even where the methods agree. A rule that we built on such steps called 22 of 50 published cases of selective deposition rightly (44%), where always saying “no selectivity” gets 25."], "members": [{"member": "amorphous SiO₂ with 4.1 OH per nm²", "note": "[C₄H₁₂NSi]* + CoCp(CO)₂ → [C₄H₁₂NSi]Co(C₅H₅)(CO)* + CO, where the inhibitor's group is in square brackets.", "r²SCAN+rVV10": 1.43, "rev-vdW-DF2": 1.59, "optB88-vdW": 1.31, "HSE06-D3(BJ)": 1.46}, {"member": "bare Ru(0001)", "note": "CoCp(CO)₂ → C₇H₄CoO₂* + H*, by C–H scission. Its top is a constrained structure, and no saddle. Somewhere on its path inhibitors have moved across the face, with no barrier calculated for that.", "r²SCAN+rVV10": -0.31, "rev-vdW-DF2": -0.1, "optB88-vdW": -0.34}, {"member": "methylated amorphous SiO₂ (a model of SiOCH), with 2.8 Si–CH₃ and 1.4 OH per nm²", "note": "[C₄H₁₂NSi]* + CoCp(CO)₂ → [C₄H₁₂NSi]Co(C₅H₅)(CO)* + CO, where the inhibitor's group is in square brackets.", "r²SCAN+rVV10": 1.21, "rev-vdW-DF2": 1.31, "optB88-vdW": 1.09, "HSE06-D3(BJ)": 1.09}], "agreement": {"margin": 0.1, "all methods": {"on_each_member's_sign": {"agree": 2, "disagree": 0, "too_close_to_tell": 1}, "on_each_pair's_order": {"agree": 3, "disagree": 0}}, "rev-vdW-DF2 against r²SCAN+rVV10": {"on_each_member's_sign": {"agree": 2, "disagree": 0, "too_close_to_tell": 1}, "on_each_pair's_order": {"agree": 3, "disagree": 0}, "mean_difference": 0.157, "mean_absolute_difference_as_percent_of_the_mean_size": 15.9, "mean_absolute_difference_in_changes_between_members_as_percent_of_their_mean_size": 6.3}, "optB88-vdW against r²SCAN+rVV10": {"on_each_member's_sign": {"agree": 3, "disagree": 0}, "on_each_pair's_order": {"agree": 3, "disagree": 0}, "mean_difference": -0.09, "mean_absolute_difference_as_percent_of_the_mean_size": 9.2, "mean_absolute_difference_in_changes_between_members_as_percent_of_their_mean_size": 5.2}, "HSE06-D3(BJ) against r²SCAN+rVV10": {"on_each_member's_sign": {"agree": 2, "disagree": 0}, "on_each_pair's_order": {"agree": 1, "disagree": 0}, "mean_difference": -0.045, "mean_absolute_difference_as_percent_of_the_mean_size": 5.7, "mean_absolute_difference_in_changes_between_members_as_percent_of_their_mean_size": 68.2}}}, {"quantity": "the whole precursor's adsorption energy on the layer with one molecule missing, in eV", "methods_and_checks": ["Plane-wave PAW DFT on slabs in the DFT code. Learned potentials proposed the structures, r²SCAN+rVV10 converged them, and any other method is a single point on those. Energies have no zero-point terms. Each member has the fastest of its searched reactions, by transition-state theory at 250 °C and 10 Pa, so the sort can change along the series. A product can fall back until its by-product leaves, or until a further step uses it up, which is assumed to take a second. An H atom that splits off an arriving molecule on a metal is assumed not to return. The layer is one packing in a small periodic cell, on an ideal slab, and a missing molecule repeats in every cell. A real layer has a range of gaps, and boundaries and dirt, and can spread aside to make room. A co-reactant can also change it, as by hydrolysing a silane's remaining ligands. So these numbers don't say whether a real film grows. No barrier in a layer has been checked against a measurement. Forty cases on layers were searched again, from another seed and with twice the effort. In r²SCAN+rVV10, 76 bound states moved by 0.06 eV on average (5% of the binding), and three were lower by 0.2 to 0.9 eV. 126 reactions' tops moved by 0.15 eV (13% of their mean distance from the gas's level): 12 were lower by 0.2 to 1.3 eV, and 14 higher by 0.2 to 1.0. So the fastest rate at 250 °C moved over a hundredfold on 17 of 75 faces. Both searches share their potentials and their rules for sites, and can miss the same path. These are calculated steps on ideal slabs, and no forecast of whether or where a film grows, even where the methods agree. A rule that we built on such steps called 22 of 50 published cases of selective deposition rightly (44%), where always saying “no selectivity” gets 25."], "members": [{"member": "amorphous SiO₂ with 4.1 OH per nm²", "r²SCAN+rVV10": -0.67, "rev-vdW-DF2": -0.59, "optB88-vdW": -0.87, "HSE06-D3(BJ)": -0.69, "ωB97M-V": -0.72}, {"member": "bare Ru(0001)", "r²SCAN+rVV10": -3.49, "rev-vdW-DF2": -2.99, "optB88-vdW": -2.9}], "agreement": {"margin": 0.1, "all methods": {"on_each_member's_sign": {"agree": 2, "disagree": 0}, "on_each_pair's_order": {"agree": 1, "disagree": 0}}, "rev-vdW-DF2 against r²SCAN+rVV10": {"on_each_member's_sign": {"agree": 2, "disagree": 0}, "on_each_pair's_order": {"agree": 1, "disagree": 0}, "mean_difference": 0.29, "mean_absolute_difference_as_percent_of_the_mean_size": 13.9, "mean_absolute_difference_in_changes_between_members_as_percent_of_their_mean_size": 14.9}, "optB88-vdW against r²SCAN+rVV10": {"on_each_member's_sign": {"agree": 2, "disagree": 0}, "on_each_pair's_order": {"agree": 1, "disagree": 0}, "mean_difference": 0.195, "mean_absolute_difference_as_percent_of_the_mean_size": 19.0, "mean_absolute_difference_in_changes_between_members_as_percent_of_their_mean_size": 28.0}}}, {"quantity": "the energy of the fastest reaction's top on the layer with one molecule missing, from the reactants, in eV", "methods_and_checks": ["Plane-wave PAW DFT on slabs in the DFT code. Learned potentials proposed the structures, r²SCAN+rVV10 converged them, and any other method is a single point on those. Energies have no zero-point terms. Each member has the fastest of its searched reactions, by transition-state theory at 250 °C and 10 Pa, so the sort can change along the series. A product can fall back until its by-product leaves, or until a further step uses it up, which is assumed to take a second. An H atom that splits off an arriving molecule on a metal is assumed not to return. The layer is one packing in a small periodic cell, on an ideal slab, and a missing molecule repeats in every cell. A real layer has a range of gaps, and boundaries and dirt, and can spread aside to make room. A co-reactant can also change it, as by hydrolysing a silane's remaining ligands. So these numbers don't say whether a real film grows. No barrier in a layer has been checked against a measurement. Forty cases on layers were searched again, from another seed and with twice the effort. In r²SCAN+rVV10, 76 bound states moved by 0.06 eV on average (5% of the binding), and three were lower by 0.2 to 0.9 eV. 126 reactions' tops moved by 0.15 eV (13% of their mean distance from the gas's level): 12 were lower by 0.2 to 1.3 eV, and 14 higher by 0.2 to 1.0. So the fastest rate at 250 °C moved over a hundredfold on 17 of 75 faces. Both searches share their potentials and their rules for sites, and can miss the same path. These are calculated steps on ideal slabs, and no forecast of whether or where a film grows, even where the methods agree. A rule that we built on such steps called 22 of 50 published cases of selective deposition rightly (44%), where always saying “no selectivity” gets 25."], "members": [{"member": "amorphous SiO₂ with 4.1 OH per nm²", "note": "[C₄H₁₂NSi]* + CoCp(CO)₂ → [C₄H₁₂NSi]Co(C₅H₅)(CO)* + CO, where the inhibitor's group is in square brackets.", "r²SCAN+rVV10": 1.25, "rev-vdW-DF2": 1.36, "optB88-vdW": 1.1, "HSE06-D3(BJ)": 1.16, "ωB97M-V": 0.89}, {"member": "bare Ru(0001)", "note": "CoCp(CO)₂ → Co(C₅H₅)(CO)* + CO*. Its top is a constrained structure, and no saddle.", "r²SCAN+rVV10": -3.36, "rev-vdW-DF2": -2.9, "optB88-vdW": -2.96}], "agreement": {"margin": 0.1, "all methods": {"on_each_member's_sign": {"agree": 2, "disagree": 0}, "on_each_pair's_order": {"agree": 1, "disagree": 0}}, "rev-vdW-DF2 against r²SCAN+rVV10": {"on_each_member's_sign": {"agree": 2, "disagree": 0}, "on_each_pair's_order": {"agree": 1, "disagree": 0}, "mean_difference": 0.285, "mean_absolute_difference_as_percent_of_the_mean_size": 12.4, "mean_absolute_difference_in_changes_between_members_as_percent_of_their_mean_size": 7.6}, "optB88-vdW against r²SCAN+rVV10": {"on_each_member's_sign": {"agree": 2, "disagree": 0}, "on_each_pair's_order": {"agree": 1, "disagree": 0}, "mean_difference": 0.125, "mean_absolute_difference_as_percent_of_the_mean_size": 11.9, "mean_absolute_difference_in_changes_between_members_as_percent_of_their_mean_size": 11.9}}}]}